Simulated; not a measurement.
{"property": "nucleation of a metal on a surface: a small cluster, flat against heaped", "metal": "Rh", "atoms": 6, "substrate": "bare IrO₂(110)", "series": ["Rh clusters on bare IrO₂(110), by the number of atoms", "Clusters of 6 atoms on bare IrO₂(110), by the metal", "Clusters of 6 Rh atoms, by the substrate"], "slab": "The slab was cut from the bulk crystal, with 3 trilayers. The lowest is held at the bulk's places. Its cell has 108 atoms. This thin slab shears by about 0.2 Å across its rows, which a thick one may not.", "method": "Plane-wave PAW DFT, with a dipole correction, a 3×3 k-mesh and 0.15 eV of Gaussian smearing, from which the energies are extrapolated to none. r²SCAN+rVV10 (cutoff 570 eV) chose the structures. RPBE (510 eV) and PBEsol (510 eV) relaxed those again wherever they give a value, with no wider search. All are on r²SCAN+rVV10's lattice. In the DFT code each final energy had a search for lower electronic states with collinear spins, which doesn't try every magnetic order. There is no spin–orbit, zero-point or thermal term, and no vibrations were calculated. The free atom is in each method's lowest state, which needn't be the real atom's.", "search": "The learned potentials PET-MAD-S v1.6.0 and PET-OMat-S v1.0.0 (with D3) and a third one relaxed 490 random, grown and altered starts, and any that split or came within 4.3 Å of its periodic image was dropped. r²SCAN+rVV10 at 450 eV on a 2×2 k-mesh shifted off Γ began to relax 22 of their low structures, and went on with 8, of which 3 had the full settings. A potential also chose some of the relaxations' steps, but every structure here ends on DFT's own forces (at most 0.06 eV/Å, or 0.08 in the other relaxed methods).", "definitions": "A cluster is heaped if an atom sits on top of others, or stands over 1.2 Å above one and clearly further from the slab, so an upright one counts. Any other is called flat, and can be tilted, puckered or even three-dimensional. Either may be a saddle. One under which a bond of the slab has parted counts apart, as reacted. Reactions, alloying and defects weren't searched for. But for their difference, the energies are of the lower of flat and heaped, and a positive binding is a gain.", "known_errors": "This method missed our own marks against measurements. In r²SCAN+rVV10, dimers' binding on metals had a median error of 47% (0.09 eV; always guessing the measured median gives 34%), too strong in 6 of 14, with the right sign in 10 of 11 changes over 0.1 eV. Lone atoms' binding, nearly all on metals, had a median error of 26% (0.53 eV; always guessing the measured median gives 15%), too strong in 21 of 26, with the right sign in 48 of 62 changes over 0.1 eV. Whether the flat cluster of six is the lower gave the observed wetting in 50 of 59 pairs, and wrongly said 'wets' in 9 and 'does not wet' in 0, while guessing that metals alone are wetted gets 50. No nitride, silica or passivated face was among these. A search of twice the effort from another seed, on 25 random pairs of this sort, ended over 0.1 eV lower for 8 of 129 structures and as much higher for 1 (by at most 1.2 eV, or 11% of that one's binding against free atoms). It found 6 forms that the first hadn't, and missed 3. With a denser mesh (and a metal one layer thicker) or a wider sheet, the binding per atom of 12 clusters of four against free atoms moved by at most 0.09 eV (2%). Heaped less flat moved by at most 0.11 eV (10% of its mean size), but for one case whose new search missed the lowest heap, by 2.0 eV.", "doubts": ["Some of these results are doubtful; see the notes after them."], "energies_eV": {"heaped less flat, for the whole cluster (positive if flat is lower)": {"r²SCAN+rVV10": -0.13, "RPBE": -0.62, "PBEsol": -0.25}, "binding per atom, against lone adatoms": {"r²SCAN+rVV10": 0.77, "RPBE": 0.79, "PBEsol": 1.12}, "binding of the last atom, against a lone adatom": {"r²SCAN+rVV10": 0.52, "RPBE": 0.44, "PBEsol": 0.78}, "energy per atom over the bulk metal": {"r²SCAN+rVV10": 1.06, "RPBE": 1.03, "PBEsol": 1.27}, "binding per atom, against free atoms": {"r²SCAN+rVV10": 4.72, "RPBE": 3.95, "PBEsol": 5.4}, "binding against two clusters, of 4 and 2 atoms": {"r²SCAN+rVV10": 0.56, "RPBE": 0.8, "PBEsol": 1.01}, "binding against two clusters, of 3 and 3 atoms": {"r²SCAN+rVV10": 1.48, "RPBE": 2.0, "PBEsol": 2.27}}, "agreement_on_the_sign": {"heaped less flat, for the whole cluster (positive if flat is lower)": "all 3 methods agree", "binding per atom, against lone adatoms": "all 3 methods agree"}, "structures_in_r²SCAN+rVV10": {"surface_cell_ang": [[11.4, 0.0], [-4.37, 10.52]], "flat": {"shape": "planar", "raised_atoms": 0, "distances_between_neighbours_ang": [2.43, 2.45, 2.48, 2.51, 2.56, 2.57, 2.62, 3.06, 3.19], "each_atom's_nearest_in_the_slab_ang": ["O 2.03", "O 2.03", "O 2.21, O 2.25", "O 2.00", "O 2.08", "O 2.08"], "heights_over_the_clean_slab's_highest_atom_but_H_ang": [0.97, 0.93, 0.98, 1.05, 1.0, 1.07], "largest_move_of_a_slab_atom_but_H_ang": 0.4, "bader_charge_e": 2.05, "atoms'_Hirshfeld_moments_muB": [-0.2, -0.1, 1.5, 1.0, -1.1, -1.0], "moment_of_the_cell_muB": 0.4, "work_function_eV": 4.83, "binding_within_the_cluster_lifted_off_and_frozen_eV": 14.06, "binding_of_that_frozen_cluster_to_the_slab_eV": 14.15, "distance_to_its_periodic_image_ang": 5.5, "atoms_from_its_middle_ang": ["Rh -0.40 -1.12 -0.03", "Rh 0.44 1.21 -0.07", "Rh 2.53 -0.26 -0.02", "Rh 1.68 -2.62 0.05", "Rh -2.61 0.29 0.00", "Rh -1.63 2.51 0.07"], "nearest_slab_atoms_ang": ["O 1.00 -4.25 -0.91", "O -1.56 -2.52 -0.94", "O 1.74 2.51 -0.93", "O -0.89 4.19 -0.90", "O -4.17 -0.78 -0.87", "O 4.30 0.74 -0.86", "O 2.05 0.08 -2.18", "Ir 0.05 -0.04 -2.28", "Ir 2.67 -1.83 -2.18", "Ir -2.55 1.70 -2.19", "O -1.92 -0.18 -2.55", "O -0.58 1.85 -2.49", "O 0.69 -1.93 -2.51", "O -3.23 3.59 -2.03", "O 3.35 -3.70 -2.14", "Ir 3.14 1.73 -2.17", "Ir -3.00 -1.78 -2.17", "Ir 0.50 3.47 -2.19", "O -4.58 1.60 -2.06", "Ir -0.39 -3.54 -2.20", "O 4.67 -1.69 -2.00"]}, "heaped": {"shape": "three-dimensional", "raised_atoms": 1, "distances_between_neighbours_ang": [2.44, 2.47, 2.5, 2.5, 2.5, 2.5, 2.53, 2.54, 2.55], "each_atom's_nearest_in_the_slab_ang": ["O 2.02", "O 2.07", "O 2.03", "O 2.05, O 2.32", "O 2.04", "O 4.33"], "heights_over_the_clean_slab's_highest_atom_but_H_ang": [1.07, 1.09, 1.05, 0.89, 1.02, 2.87], "largest_move_of_a_slab_atom_but_H_ang": 0.33, "bader_charge_e": 1.85, "atoms'_Hirshfeld_moments_muB": [0.6, 0.7, 0.8, -1.1, 0.3, 0.6], "moment_of_the_cell_muB": -0.3, "work_function_eV": 4.55, "binding_within_the_cluster_lifted_off_and_frozen_eV": 15.0, "binding_of_that_frozen_cluster_to_the_slab_eV": 13.34, "distance_to_its_periodic_image_ang": 5.8, "atoms_from_its_middle_ang": ["Rh 1.25 0.95 -0.26", "Rh -0.81 2.25 -0.24", "Rh -2.11 0.15 -0.28", "Rh 2.10 -2.63 -0.44", "Rh -0.01 -1.21 -0.31", "Rh -0.42 0.49 1.54"], "nearest_slab_atoms_ang": ["O 2.43 2.24 -1.27", "O -3.49 -0.98 -1.25", "O -0.91 -2.75 -1.29", "O 1.66 -4.48 -1.22", "O -0.18 3.95 -1.24", "O 1.41 -2.15 -2.60", "Ir 3.41 -2.02 -2.51", "Ir 0.76 -0.24 -2.57", "Ir -1.84 1.49 -2.52", "O -1.21 -0.39 -2.85", "O 0.13 1.63 -2.77", "O 2.77 -0.14 -2.48", "O -2.53 3.39 -2.35", "Ir 0.30 -3.79 -2.53", "O -3.85 1.38 -2.48", "O 4.07 -3.91 -2.45", "Ir -2.30 -2.00 -2.54", "Ir 1.21 3.25 -2.53"]}}, "lone_adatom": {"binding_against_the_free_atom_eV": {"r²SCAN+rVV10": 3.96, "RPBE": 3.16, "PBEsol": 4.28}, "in_r²SCAN+rVV10": {"each_atom's_nearest_in_the_slab_ang": ["O 1.96"], "heights_over_the_clean_slab's_highest_atom_but_H_ang": [0.98], "largest_move_of_a_slab_atom_but_H_ang": 0.18, "bader_charge_e": 0.58, "atoms'_Hirshfeld_moments_muB": [1.3], "moment_of_the_cell_muB": 0.9, "work_function_eV": 5.31}}, "free_atom's_unpaired_electrons": {"r²SCAN+rVV10": 3.0, "RPBE": 3.0, "PBEsol": 3.0}, "bulk_metal_cohesive_energy_eV": {"r²SCAN+rVV10": 5.79, "RPBE": 4.99, "PBEsol": 6.67}, "clean_slab_in_r²SCAN+rVV10": {"work_function_eV": 6.09}, "other_runs": "Those of the lone adatom, the clean slab and the other references are in this pair's record of two atoms, and each smaller cluster's in its own.", "notes_on_the_results": {"doubts": ["The program questioned the state or energy of the heaped cluster in RPBE (unconfirmed_state)."]}, "run_times": ["relaxations with a learned potential, and not DFT, 5 runs (114 atoms): 2 to 36 s each on one shared H100.", "search for a cluster's structures on the learned potential PET-MAD-S v1.6.0 (114 atoms): 1,126 s on 8 vCPUs (AMD EPYC).", "search for a cluster's structures on the learned potential PET-OMat-S v1.0.0 (114 atoms): 786 s on 8 vCPUs (AMD EPYC).", "r²SCAN+rVV10 points of a first look at a cluster, in the DFT code, 10 runs (114 atoms): 155 to 591 s each on 16 vCPUs (AMD EPYC, AMD EPYC 9755, Intel Xeon, Intel Xeon 6975P-C).", "r²SCAN+rVV10 points of a first look at a cluster (first steps chosen on PET-OMat-S v1.0.0, corrected to them), in the DFT code, 6 runs (114 atoms): 182 to 656 s each on 16 vCPUs (AMD EPYC, Intel Xeon, Intel Xeon 6975P-C).", "r²SCAN+rVV10 points of a first look at a cluster (first steps chosen on PET-MAD-S v1.6.0, corrected to them), in the DFT code, 6 runs (114 atoms): 180 to 639 s each on 16 vCPUs (AMD EPYC, AMD EPYC 9755, Intel Xeon).", "r²SCAN+rVV10 points that relax a cluster (first steps chosen on PET-OMat-S v1.0.0, corrected to them), in the DFT code, 3 runs (114 atoms): 504 to 1,122 s each on 16 vCPUs (AMD EPYC 9755, Intel Xeon).", "r²SCAN+rVV10 points that relax a cluster (first steps chosen on PET-MAD-S v1.6.0, corrected to them), in the DFT code, 4 runs (114 atoms): 255 to 773 s each on 16 vCPUs (AMD EPYC, AMD EPYC 9755).", "r²SCAN+rVV10 points that relax a cluster, in the DFT code (114 atoms): 482 s on 16 vCPUs (Intel Xeon 6975P-C).", "r²SCAN+rVV10 points that relax a cluster, with the search for lower states (first steps chosen on PET-MAD-S v1.6.0, corrected to them), in the DFT code (114 atoms): 4,858 s on 32 vCPUs (AMD EPYC).", "r²SCAN+rVV10 points that relax a cluster, with the search for lower states, in the DFT code (114 atoms): 4,377 s on 32 vCPUs (AMD EPYC).", "r²SCAN+rVV10 points that relax a cluster, with the search for lower states (first steps chosen on PET-OMat-S v1.0.0, corrected to them), in the DFT code (114 atoms): 2,489 s on 32 vCPUs (AMD EPYC).", "RPBE points that relax a cluster, with the search for lower states (first steps chosen on PET-MAD-S v1.6.0, corrected to them), in the DFT code (114 atoms): 1,917 s on 32 vCPUs (Intel Xeon).", "PBEsol points that relax a cluster, with the search for lower states (first steps chosen on PET-MAD-S v1.6.0, corrected to them), in the DFT code (114 atoms): 665 s on 32 vCPUs (AMD EPYC).", "r²SCAN+rVV10 single points of a cluster lifted off its slab, with the search for lower states, in the DFT code, 2 runs (6 atoms): 610 to 2,762 s each on 8 vCPUs (Intel Xeon).", "RPBE points that relax a cluster, with the search for lower states, in the DFT code (114 atoms): 1,251 s on 32 vCPUs (AMD EPYC).", "PBEsol points that relax a cluster, with the search for lower states, in the DFT code (114 atoms): 2,464 s on 32 vCPUs (AMD EPYC)."]}